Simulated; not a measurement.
{"series": "Reactions of Ni(Me-amd)2 in the gas: exchange at Ni–Me-amd", "what_changes": "the other molecule", "about": "These values are gathered from the members' own records, and the series may have further members that aren't given here. A pair of members is compared in the methods that have both. The methods disagree on it if two put it in opposite orders, each by more than any stated margin, and it's otherwise too close to tell if one is within that margin. Signs are counted likewise. A percentage is null where the mean size is within the margin. Agreement between methods doesn't show that they're right.", "quantities": [{"quantity": "the reaction's enthalpy at 298 K, in kJ/mol", "methods_and_checks": ["Single points in def2-TZVPD in PySCF, on ωB97X-D3(BJ) structures (or in a few cases ωB97X-V's) that the learned potential OrbMol-v2 proposed, with harmonic thermal terms. Each is one reaction of free molecules in the gas, which was listed by rule, and the pair may react faster in another way. Against measurements on small molecules, ωB97M-V missed three of our five marks. Its reaction enthalpies are off by 7 kJ/mol on average (8%) in 27 cases with no transition metal, which passed, and by 20 (24%) in 14 with one, which missed. Its 16 rates of abstraction are off threefold on average, which passed. Its 12 other rates are off twentyfold, and their changes between like cases by 106%, which missed. The worst are its only two of transition metals: Ti(NMe2)4 with NH3 is ten million times too slow, for no known reason, and Fe(CO)4 with H2, which changes spin, 20,000 times too fast. Its 20 activation energies are off by 7 kJ/mol (42%), which missed. In that order CCSD(T), which lacks that Ti case, is off by 6%, 16%, elevenfold, eightfold and 21%. Four more cases have no calculated rate. Nearly all the rates are of silanes and germanes, and none is of Mo, W, Ru, Rh or Ir, nor of an exchange between centres, a silylation, an addition to an oxo or a transfer of O."], "members": [{"member": "Ni(Me-amd)2 + Al(CH3)3 → Ni(Me-amd)(CH3) + Al(Me-amd)(CH3)2 (Me-amd is N,N'-dimethylacetamidinate, C4H9N2) (Ni(Me-amd)(CH3) as a triplet)", "note": "Its own record has doubts.", "ωB97M-V": -32.9, "PW6B95-D3(BJ)": -31.4, "PBE0-D3(BJ)": -37.9, "r²SCAN-D4": -20.4}, {"member": "Ni(Me-amd)2 + AlCl3 → Ni(Me-amd)Cl + Al(Me-amd)Cl2 (Me-amd is N,N'-dimethylacetamidinate, C4H9N2) (Ni(Me-amd)Cl as a triplet)", "note": "Its own record has doubts.", "ωB97M-V": -95.8, "PW6B95-D3(BJ)": -96.6, "PBE0-D3(BJ)": -103.8, "r²SCAN-D4": -84.5}, {"member": "Ni(Me-amd)2 + AlH3 → NiH(Me-amd) + AlH2(Me-amd) (Me-amd is N,N'-dimethylacetamidinate, C4H9N2) (NiH(Me-amd) as a triplet)", "note": "Its own record has doubts.", "ωB97M-V": -57.5, "PW6B95-D3(BJ)": -54.7, "PBE0-D3(BJ)": -62.4, "r²SCAN-D4": -46.8}, {"member": "Ni(Me-amd)2 + BH3 → NiH(Me-amd) + BH2N(C(CH3)(NCH3))(CH3) (Me-amd is N,N'-dimethylacetamidinate, C4H9N2) (NiH(Me-amd) as a triplet)", "note": "Its own record has doubts.", "ωB97M-V": -3.7, "PW6B95-D3(BJ)": -9.0, "PBE0-D3(BJ)": -20.6, "r²SCAN-D4": 6.6}, {"member": "Ni(Me-amd)2 + CH3OH → Ni(Me-amd)(CH3O) + HMe-amd (Me-amd is N,N'-dimethylacetamidinate, C4H9N2) (Ni(Me-amd)(CH3O) as a triplet)", "note": "Its own record has doubts.", "ωB97M-V": 59.1, "PW6B95-D3(BJ)": 59.8, "PBE0-D3(BJ)": 53.8, "r²SCAN-D4": 64.5}, {"member": "Ni(Me-amd)2 + HCOOH → Ni(Me-amd)(HCOO) + HMe-amd (Me-amd is N,N'-dimethylacetamidinate, C4H9N2)", "note": "Its own record has doubts.", "ωB97M-V": -16.1, "PW6B95-D3(BJ)": -17.2, "PBE0-D3(BJ)": -12.3, "r²SCAN-D4": -10.2}, {"member": "Ni(Me-amd)2 + HCl → Ni(Me-amd)Cl + HMe-amd (Me-amd is N,N'-dimethylacetamidinate, C4H9N2) (Ni(Me-amd)Cl as a triplet)", "note": "Its own record has doubts.", "ωB97M-V": -27.9, "PW6B95-D3(BJ)": -26.1, "PBE0-D3(BJ)": -33.3, "r²SCAN-D4": -15.9}, {"member": "Ni(Me-amd)2 + HI → Ni(Me-amd)I + HMe-amd (Me-amd is N,N'-dimethylacetamidinate, C4H9N2) (Ni(Me-amd)I as a triplet)", "note": "Its own record has doubts.", "ωB97M-V": -45.5, "PW6B95-D3(BJ)": -46.1, "PBE0-D3(BJ)": -54.9, "r²SCAN-D4": -36.0}, {"member": "Ni(Me-amd)2 + N2H4 → Ni(Me-amd)(NH2NH) + HMe-amd (Me-amd is N,N'-dimethylacetamidinate, C4H9N2)", "note": "Its own record has doubts.", "ωB97M-V": 37.9, "PW6B95-D3(BJ)": 36.7, "PBE0-D3(BJ)": 37.1, "r²SCAN-D4": 26.9}, {"member": "Ni(Me-amd)2 + Si2H6 → Ni(Me-amd)(SiH3) + SiH3N(C(CH3)(NCH3))(CH3) (Me-amd is N,N'-dimethylacetamidinate, C4H9N2) (Ni(Me-amd)(SiH3) as a triplet)", "note": "Its own record has doubts.", "ωB97M-V": 57.6, "PW6B95-D3(BJ)": 65.9, "PBE0-D3(BJ)": 60.9, "r²SCAN-D4": 75.3}, {"member": "Ni(Me-amd)2 + Si2H6 → NiH(Me-amd) + CH3NC(CH3)N(CH3)SiH2SiH3 (Me-amd is N,N'-dimethylacetamidinate, C4H9N2) (NiH(Me-amd) as a triplet)", "note": "Its own record has doubts.", "ωB97M-V": 80.3, "PW6B95-D3(BJ)": 88.6, "PBE0-D3(BJ)": 81.0, "r²SCAN-D4": 103.7}, {"member": "Ni(Me-amd)2 + SiH2Cl2 → Ni(Me-amd)Cl + SiH2ClN(C(CH3)(NCH3))(CH3) (Me-amd is N,N'-dimethylacetamidinate, C4H9N2) (Ni(Me-amd)Cl as a triplet)", "note": "Its own record has doubts.", "ωB97M-V": -13.2, "PW6B95-D3(BJ)": -15.5, "PBE0-D3(BJ)": -21.9, "r²SCAN-D4": 0.5}, {"member": "Ni(Me-amd)2 + SiH3N(CH3)2 → Ni(N(CH3)2)(Me-amd) + SiH3N(C(CH3)(NCH3))(CH3) (Me-amd is N,N'-dimethylacetamidinate, C4H9N2) (Ni(N(CH3)2)(Me-amd) as a triplet)", "note": "Its own record has doubts.", "ωB97M-V": 78.8, "PW6B95-D3(BJ)": 74.7, "PBE0-D3(BJ)": 67.2, "r²SCAN-D4": 75.8}, {"member": "Ni(Me-amd)2 + SiH4 → Ni(Me-amd)(SiH3) + HMe-amd (Me-amd is N,N'-dimethylacetamidinate, C4H9N2) (Ni(Me-amd)(SiH3) as a triplet)", "note": "Its own record has doubts.", "ωB97M-V": 111.6, "PW6B95-D3(BJ)": 113.5, "PBE0-D3(BJ)": 98.3, "r²SCAN-D4": 118.7}, {"member": "Ni(Me-amd)2 + Zn(C2H5)2 → Ni(Me-amd)(C2H5) + Zn(Me-amd)(C2H5) (Me-amd is N,N'-dimethylacetamidinate, C4H9N2)", "note": "Its own record has doubts.", "ωB97M-V": 35.7, "PW6B95-D3(BJ)": 33.3, "PBE0-D3(BJ)": 34.4, "r²SCAN-D4": 22.8}], "agreement": {"margin": 4.0, "all methods": {"on_each_member's_sign": {"agree": 13, "disagree": 1, "too_close_to_tell": 1}, "on_each_pair's_order": {"agree": 98, "disagree": 2, "too_close_to_tell": 5}}, "PW6B95-D3(BJ) against ωB97M-V": {"on_each_member's_sign": {"agree": 14, "disagree": 0, "too_close_to_tell": 1}, "on_each_pair's_order": {"agree": 101, "disagree": 0, "too_close_to_tell": 4}, "mean_difference": 0.5, "mean_absolute_difference_as_percent_of_the_mean_size": 5.7, "mean_absolute_difference_in_changes_between_members_as_percent_of_their_mean_size": 6.2}, "PBE0-D3(BJ) against ωB97M-V": {"on_each_member's_sign": {"agree": 14, "disagree": 0, "too_close_to_tell": 1}, "on_each_pair's_order": {"agree": 99, "disagree": 1, "too_close_to_tell": 5}, "mean_difference": -5.52, "mean_absolute_difference_as_percent_of_the_mean_size": 13.1, "mean_absolute_difference_in_changes_between_members_as_percent_of_their_mean_size": 10.0}, "r²SCAN-D4 against ωB97M-V": {"on_each_member's_sign": {"agree": 13, "disagree": 0, "too_close_to_tell": 2}, "on_each_pair's_order": {"agree": 100, "disagree": 0, "too_close_to_tell": 5}, "mean_difference": 7.51, "mean_absolute_difference_as_percent_of_the_mean_size": 22.1, "mean_absolute_difference_in_changes_between_members_as_percent_of_their_mean_size": 15.4}}}, {"quantity": "the enthalpy of the fastest path's highest saddle over the free reactants at 298 K, in kJ/mol", "methods_and_checks": ["Single points in def2-TZVPD in PySCF, on ωB97X-D3(BJ) structures (or in a few cases ωB97X-V's) that the learned potential OrbMol-v2 proposed, with harmonic thermal terms. Each is one reaction of free molecules in the gas, which was listed by rule, and the pair may react faster in another way. Against measurements on small molecules, ωB97M-V missed three of our five marks. Its reaction enthalpies are off by 7 kJ/mol on average (8%) in 27 cases with no transition metal, which passed, and by 20 (24%) in 14 with one, which missed. Its 16 rates of abstraction are off threefold on average, which passed. Its 12 other rates are off twentyfold, and their changes between like cases by 106%, which missed. The worst are its only two of transition metals: Ti(NMe2)4 with NH3 is ten million times too slow, for no known reason, and Fe(CO)4 with H2, which changes spin, 20,000 times too fast. Its 20 activation energies are off by 7 kJ/mol (42%), which missed. In that order CCSD(T), which lacks that Ti case, is off by 6%, 16%, elevenfold, eightfold and 21%. Four more cases have no calculated rate. Nearly all the rates are of silanes and germanes, and none is of Mo, W, Ru, Rh or Ir, nor of an exchange between centres, a silylation, an addition to an oxo or a transfer of O."], "members": [{"member": "Ni(Me-amd)2 + AlH3 → NiH(Me-amd) + AlH2(Me-amd) (Me-amd is N,N'-dimethylacetamidinate, C4H9N2) (NiH(Me-amd) as a triplet)", "note": "Its own record has doubts.", "ωB97M-V": -155.5, "PW6B95-D3(BJ)": -158.8, "PBE0-D3(BJ)": -166.7, "r²SCAN-D4": -160.2}, {"member": "Ni(Me-amd)2 + HCOOH → Ni(Me-amd)(HCOO) + HMe-amd (Me-amd is N,N'-dimethylacetamidinate, C4H9N2)", "note": "Its own record has doubts.", "ωB97M-V": -40.7, "PW6B95-D3(BJ)": -37.3, "PBE0-D3(BJ)": -46.6, "r²SCAN-D4": -36.1}, {"member": "Ni(Me-amd)2 + N2H4 → Ni(Me-amd)(NH2NH) + HMe-amd (Me-amd is N,N'-dimethylacetamidinate, C4H9N2)", "note": "Its own record has doubts.", "ωB97M-V": -31.0, "PW6B95-D3(BJ)": -23.2, "PBE0-D3(BJ)": -40.2, "r²SCAN-D4": -53.1}, {"member": "Ni(Me-amd)2 + Si2H6 → NiH(Me-amd) + CH3NC(CH3)N(CH3)SiH2SiH3 (Me-amd is N,N'-dimethylacetamidinate, C4H9N2) (NiH(Me-amd) as a triplet)", "note": "Its own record has doubts.", "ωB97M-V": 28.7, "PW6B95-D3(BJ)": 29.8, "PBE0-D3(BJ)": 17.9, "r²SCAN-D4": 33.5}, {"member": "Ni(Me-amd)2 + SiH2Cl2 → Ni(Me-amd)Cl + SiH2ClN(C(CH3)(NCH3))(CH3) (Me-amd is N,N'-dimethylacetamidinate, C4H9N2) (Ni(Me-amd)Cl as a triplet)", "note": "Its own record has doubts.", "ωB97M-V": -31.5, "PW6B95-D3(BJ)": -27.3, "PBE0-D3(BJ)": -31.8, "r²SCAN-D4": -13.2}, {"member": "Ni(Me-amd)2 + SiH3N(CH3)2 → Ni(N(CH3)2)(Me-amd) + SiH3N(C(CH3)(NCH3))(CH3) (Me-amd is N,N'-dimethylacetamidinate, C4H9N2) (Ni(N(CH3)2)(Me-amd) as a triplet)", "note": "Its own record has doubts.", "ωB97M-V": 1.0, "PW6B95-D3(BJ)": 9.0, "PBE0-D3(BJ)": 8.3, "r²SCAN-D4": 8.6}, {"member": "Ni(Me-amd)2 + SiH4 → Ni(Me-amd)(SiH3) + HMe-amd (Me-amd is N,N'-dimethylacetamidinate, C4H9N2) (Ni(Me-amd)(SiH3) as a triplet)", "note": "Its own record has doubts.", "ωB97M-V": 88.8, "PW6B95-D3(BJ)": 84.6, "PBE0-D3(BJ)": 61.5, "r²SCAN-D4": 71.2}, {"member": "Ni(Me-amd)2 + Zn(C2H5)2 → Ni(Me-amd)(C2H5) + Zn(Me-amd)(C2H5) (Me-amd is N,N'-dimethylacetamidinate, C4H9N2)", "note": "Its own record has doubts.", "ωB97M-V": -21.8, "PW6B95-D3(BJ)": -20.5, "PBE0-D3(BJ)": -24.1, "r²SCAN-D4": -22.4}], "agreement": {"margin": 4.0, "all methods": {"on_each_member's_sign": {"agree": 7, "disagree": 0, "too_close_to_tell": 1}, "on_each_pair's_order": {"agree": 24, "disagree": 3, "too_close_to_tell": 1}}, "PW6B95-D3(BJ) against ωB97M-V": {"on_each_member's_sign": {"agree": 7, "disagree": 0, "too_close_to_tell": 1}, "on_each_pair's_order": {"agree": 26, "disagree": 0, "too_close_to_tell": 2}, "mean_difference": 2.29, "mean_absolute_difference_as_percent_of_the_mean_size": 8.3, "mean_absolute_difference_in_changes_between_members_as_percent_of_their_mean_size": 7.0}, "PBE0-D3(BJ) against ωB97M-V": {"on_each_member's_sign": {"agree": 7, "disagree": 0, "too_close_to_tell": 1}, "on_each_pair's_order": {"agree": 27, "disagree": 0, "too_close_to_tell": 1}, "mean_difference": -7.46, "mean_absolute_difference_as_percent_of_the_mean_size": 18.6, "mean_absolute_difference_in_changes_between_members_as_percent_of_their_mean_size": 15.0}, "r²SCAN-D4 against ωB97M-V": {"on_each_member's_sign": {"agree": 7, "disagree": 0, "too_close_to_tell": 1}, "on_each_pair's_order": {"agree": 25, "disagree": 2, "too_close_to_tell": 1}, "mean_difference": -1.21, "mean_absolute_difference_as_percent_of_the_mean_size": 20.1, "mean_absolute_difference_in_changes_between_members_as_percent_of_their_mean_size": 20.5}}}]}